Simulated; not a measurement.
{"series": "Guests in TiB₂, between the sites", "what_changes": "the guest", "about": "These values are gathered from the members' own records, and the series may have further members that aren't given here. A pair of members is compared in the methods that have both. The methods disagree on it if two put it in opposite orders, each by more than any stated margin, and it's otherwise too close to tell if one is within that margin. Signs are counted likewise. A percentage is null where the mean size is within the margin. Agreement between methods doesn't show that they're right.", "quantities": [{"quantity": "the solution energy from the guest's element, in eV", "methods_and_checks": ["Calculated in the DFT code at 0 K, at r²SCAN's structures, which began from a learned potential's search. The other methods are single points. These solution energies haven't been checked against measurements."], "members": [{"member": "Li", "note": "Its own record lists a doubt.", "r²SCAN": 6.39, "PBEsol": 6.28, "RPBE": 6.27, "optB86b-vdW": 6.19}, {"member": "Be", "note": "In its lowest form the guest has taken a host atom's site, and pushed that atom out. Its own record lists a doubt.", "r²SCAN": 6.15, "PBEsol": 6.05, "RPBE": 5.87, "optB86b-vdW": 5.94}, {"member": "Mg", "note": "In its lowest form the guest has taken a host atom's site, and pushed that atom out. Its own record lists a doubt.", "r²SCAN": 11.94, "PBEsol": 11.77, "RPBE": 11.5, "optB86b-vdW": 11.54}, {"member": "Al", "note": "In its lowest form the guest has taken a host atom's site, and pushed that atom out. Its own record lists a doubt.", "r²SCAN": 9.58, "PBEsol": 9.44, "RPBE": 9.17, "optB86b-vdW": 9.25}, {"member": "Si", "note": "In its lowest form the guest has taken a host atom's site, and pushed that atom out. Its own record lists a doubt.", "r²SCAN": 8.54, "PBEsol": 8.18, "RPBE": 8.12, "optB86b-vdW": 8.22}, {"member": "V", "note": "Its own record lists a doubt.", "r²SCAN": 9.94, "PBEsol": 9.78, "RPBE": 9.71, "optB86b-vdW": 9.61}, {"member": "Cr", "note": "Its own record lists a doubt.", "r²SCAN": 9.66, "PBEsol": 9.26, "RPBE": 9.17, "optB86b-vdW": 9.08}, {"member": "Mn", "note": "Its own record lists a doubt.", "r²SCAN": 8.74, "PBEsol": 8.24, "RPBE": 8.19, "optB86b-vdW": 8.08}, {"member": "Fe", "note": "Its own record lists a doubt.", "r²SCAN": 8.11, "PBEsol": 7.49, "RPBE": 7.51, "optB86b-vdW": 7.39}, {"member": "Co", "note": "Its own record lists a doubt.", "r²SCAN": 7.19, "PBEsol": 6.91, "RPBE": 6.89, "optB86b-vdW": 6.82}, {"member": "Ni", "note": "Its own record lists a doubt.", "r²SCAN": 7.05, "PBEsol": 6.97, "RPBE": 6.88, "optB86b-vdW": 6.89}, {"member": "Cu", "note": "In its lowest form the guest has taken a host atom's site, and pushed that atom out. Its own record lists a doubt.", "r²SCAN": 8.04, "PBEsol": 7.93, "RPBE": 7.88, "optB86b-vdW": 7.93}, {"member": "Zn", "note": "In its lowest form the guest has taken a host atom's site, and pushed that atom out. Its own record lists a doubt.", "r²SCAN": 8.92, "PBEsol": 8.77, "RPBE": 8.78, "optB86b-vdW": 8.76}, {"member": "Ga", "note": "In its lowest form the guest has taken a host atom's site, and pushed that atom out. Its own record lists a doubt.", "r²SCAN": 9.32, "PBEsol": 9.1, "RPBE": 9.13, "optB86b-vdW": 9.11}, {"member": "Ge", "note": "In its lowest form the guest has taken a host atom's site, and pushed that atom out. Its own record lists a doubt.", "r²SCAN": 9.87, "PBEsol": 9.45, "RPBE": 9.53, "optB86b-vdW": 9.5}, {"member": "Nb", "note": "In its lowest form the guest has taken a host atom's site, and pushed that atom out. Its own record lists a doubt.", "r²SCAN": 11.65, "PBEsol": 11.32, "RPBE": 11.27, "optB86b-vdW": 11.18}, {"member": "Mo", "note": "In its lowest form the guest has taken a host atom's site, and pushed that atom out. Its own record lists a doubt.", "r²SCAN": 12.89, "PBEsol": 12.46, "RPBE": 12.4, "optB86b-vdW": 12.33}, {"member": "Ru", "note": "Its own record lists a doubt.", "r²SCAN": 10.84, "PBEsol": 10.91, "RPBE": 10.45, "optB86b-vdW": 10.67}, {"member": "Rh", "note": "In its lowest form the guest has taken a host atom's site, and pushed that atom out. Its own record lists a doubt.", "r²SCAN": 9.64, "PBEsol": 9.62, "RPBE": 9.25, "optB86b-vdW": 9.51}, {"member": "Ag", "note": "In its lowest form the guest has taken a host atom's site, and pushed that atom out. Its own record lists a doubt.", "r²SCAN": 12.04, "PBEsol": 11.63, "RPBE": 11.59, "optB86b-vdW": 11.63}, {"member": "Cd", "note": "In its lowest form the guest has taken a host atom's site, and pushed that atom out. Its own record lists a doubt.", "r²SCAN": 13.22, "PBEsol": 12.81, "RPBE": 12.84, "optB86b-vdW": 12.78}, {"member": "In", "note": "In its lowest form the guest has taken a host atom's site, and pushed that atom out. Its own record lists a doubt.", "r²SCAN": 13.73, "PBEsol": 13.35, "RPBE": 13.39, "optB86b-vdW": 13.34}, {"member": "Sn", "note": "In its lowest form the guest has taken a host atom's site, and pushed that atom out. Its own record lists a doubt.", "r²SCAN": 14.12, "PBEsol": 13.67, "RPBE": 13.61, "optB86b-vdW": 13.64}, {"member": "Sb", "note": "In its lowest form the guest has taken a host atom's site, and pushed that atom out. Its own record lists a doubt.", "r²SCAN": 14.84, "PBEsol": 14.25, "RPBE": 14.21, "optB86b-vdW": 14.27}, {"member": "Ta", "note": "In its lowest form the guest has taken a host atom's site, and pushed that atom out. Its own record lists a doubt.", "r²SCAN": 11.67, "PBEsol": 11.33, "RPBE": 11.31, "optB86b-vdW": 11.21}, {"member": "W", "note": "In its lowest form the guest has taken a host atom's site, and pushed that atom out. Its own record lists a doubt.", "r²SCAN": 13.26, "PBEsol": 12.76, "RPBE": 12.75, "optB86b-vdW": 12.66}, {"member": "Re", "note": "In its lowest form the guest has taken a host atom's site, and pushed that atom out. Its own record lists a doubt.", "r²SCAN": 12.99, "PBEsol": 12.99, "RPBE": 12.36, "optB86b-vdW": 12.72}, {"member": "Os", "note": "In its lowest form the guest has taken a host atom's site, and pushed that atom out. Its own record lists a doubt.", "r²SCAN": 11.69, "PBEsol": 11.77, "RPBE": 11.13, "optB86b-vdW": 11.52}, {"member": "Ir", "note": "In its lowest form the guest has taken a host atom's site, and pushed that atom out. Its own record lists a doubt.", "r²SCAN": 10.09, "PBEsol": 10.15, "RPBE": 9.66, "optB86b-vdW": 9.98}, {"member": "Pt", "note": "In its lowest form the guest has taken a host atom's site, and pushed that atom out. Its own record lists a doubt.", "r²SCAN": 9.7, "PBEsol": 9.67, "RPBE": 9.31, "optB86b-vdW": 9.58}, {"member": "Au", "note": "In its lowest form the guest has taken a host atom's site, and pushed that atom out. Its own record lists a doubt.", "r²SCAN": 11.5, "PBEsol": 11.22, "RPBE": 11.05, "optB86b-vdW": 11.21}], "agreement": {"margin": 0.05, "PBEsol against r²SCAN": {"on_each_member's_sign": {"agree": 31, "disagree": 0}, "on_each_pair's_order": {"agree": 447, "disagree": 9, "too_close_to_tell": 9}, "mean_difference": -0.251, "mean_absolute_difference_as_percent_of_the_mean_size": 2.5, "mean_absolute_difference_in_changes_between_members_as_percent_of_their_mean_size": 8.6}, "RPBE against r²SCAN": {"on_each_member's_sign": {"agree": 31, "disagree": 0}, "on_each_pair's_order": {"agree": 452, "disagree": 1, "too_close_to_tell": 12}, "mean_difference": -0.391, "mean_absolute_difference_as_percent_of_the_mean_size": 3.8, "mean_absolute_difference_in_changes_between_members_as_percent_of_their_mean_size": 6.0}, "optB86b-vdW against r²SCAN": {"on_each_member's_sign": {"agree": 31, "disagree": 0}, "on_each_pair's_order": {"agree": 447, "disagree": 6, "too_close_to_tell": 12}, "mean_difference": -0.347, "mean_absolute_difference_as_percent_of_the_mean_size": 3.3, "mean_absolute_difference_in_changes_between_members_as_percent_of_their_mean_size": 7.5}}}, {"quantity": "the migration barrier as an interstitial, along the easiest direction, in eV", "methods_and_checks": ["Calculated in the DFT code at 0 K, at r²SCAN's structures, which began from a learned potential's search. The other methods are single points. Interstitials' barriers in compounds haven't been checked against measurements."], "members": [{"member": "Li", "note": "Its own record lists a doubt.", "r²SCAN": 0.35, "PBEsol": 0.35, "RPBE": 0.35, "optB86b-vdW": 0.35}, {"member": "Be", "note": "In its lowest form the guest has taken a host atom's site, and pushed that atom out. Its own record lists a doubt.", "r²SCAN": 0.57, "PBEsol": 0.4, "RPBE": 0.51, "optB86b-vdW": 0.44}, {"member": "Mg", "note": "In its lowest form the guest has taken a host atom's site, and pushed that atom out. Its own record lists a doubt.", "r²SCAN": 0.62, "PBEsol": 0.62, "RPBE": 0.72, "optB86b-vdW": 0.58}, {"member": "Al", "note": "In its lowest form the guest has taken a host atom's site, and pushed that atom out. Its own record lists a doubt.", "r²SCAN": 2.43, "PBEsol": 2.29, "RPBE": 2.35, "optB86b-vdW": 2.26}, {"member": "Si", "note": "In its lowest form the guest has taken a host atom's site, and pushed that atom out. Its own record lists a doubt.", "r²SCAN": 3.18, "PBEsol": 3.1, "RPBE": 3.01, "optB86b-vdW": 3.03}, {"member": "V", "note": "Its own record lists a doubt.", "r²SCAN": 0.8, "PBEsol": 0.83, "RPBE": 0.71, "optB86b-vdW": 0.79}, {"member": "Cr", "note": "Its own record lists a doubt.", "r²SCAN": 0.65, "PBEsol": 0.65, "RPBE": 0.57, "optB86b-vdW": 0.61}, {"member": "Mn", "note": "Its own record lists a doubt.", "r²SCAN": 0.42, "PBEsol": 0.38, "RPBE": 0.36, "optB86b-vdW": 0.38}, {"member": "Fe", "note": "Its own record lists a doubt.", "r²SCAN": 0.22, "PBEsol": 0.19, "RPBE": 0.21, "optB86b-vdW": 0.19}, {"member": "Co", "note": "Its own record lists a doubt.", "r²SCAN": 0.22, "PBEsol": 0.21, "RPBE": 0.23, "optB86b-vdW": 0.21}, {"member": "Ni", "note": "Its own record lists a doubt.", "r²SCAN": 0.32, "PBEsol": 0.34, "RPBE": 0.38, "optB86b-vdW": 0.33}, {"member": "Cu", "note": "In its lowest form the guest has taken a host atom's site, and pushed that atom out. Its own record lists a doubt.", "r²SCAN": 1.01, "PBEsol": 1.04, "RPBE": 1.04, "optB86b-vdW": 0.96}, {"member": "Zn", "note": "In its lowest form the guest has taken a host atom's site, and pushed that atom out. Its own record lists a doubt.", "r²SCAN": 1.88, "PBEsol": 1.89, "RPBE": 1.85, "optB86b-vdW": 1.79}, {"member": "Ga", "note": "In its lowest form the guest has taken a host atom's site, and pushed that atom out. Its own record lists a doubt.", "r²SCAN": 3.02, "PBEsol": 2.89, "RPBE": 2.85, "optB86b-vdW": 2.81}, {"member": "Ge", "note": "In its lowest form the guest has taken a host atom's site, and pushed that atom out. Its own record lists a doubt.", "r²SCAN": 3.68, "PBEsol": 3.65, "RPBE": 3.47, "optB86b-vdW": 3.51}, {"member": "Mo", "note": "In its lowest form the guest has taken a host atom's site, and pushed that atom out. Its own record lists a doubt.", "r²SCAN": 0.92, "PBEsol": 1.14, "RPBE": 0.76, "optB86b-vdW": 1.0}, {"member": "Ru", "note": "Its own record lists a doubt.", "r²SCAN": 0.34, "PBEsol": 0.28, "RPBE": 0.32, "optB86b-vdW": 0.3}, {"member": "Rh", "note": "In its lowest form the guest has taken a host atom's site, and pushed that atom out. Its own record lists a doubt.", "r²SCAN": 0.74, "PBEsol": 0.83, "RPBE": 0.79, "optB86b-vdW": 0.73}, {"member": "Ag", "note": "In its lowest form the guest has taken a host atom's site, and pushed that atom out. Its own record lists a doubt.", "r²SCAN": 1.93, "PBEsol": 2.06, "RPBE": 1.93, "optB86b-vdW": 1.91}, {"member": "Cd", "note": "In its lowest form the guest has taken a host atom's site, and pushed that atom out. Its own record lists a doubt.", "r²SCAN": 2.59, "PBEsol": 2.71, "RPBE": 2.56, "optB86b-vdW": 2.54}, {"member": "In", "note": "In its lowest form the guest has taken a host atom's site, and pushed that atom out. Its own record lists a doubt.", "r²SCAN": 3.56, "PBEsol": 3.59, "RPBE": 3.43, "optB86b-vdW": 3.43}, {"member": "Sn", "note": "In its lowest form the guest has taken a host atom's site, and pushed that atom out. Its own record lists a doubt.", "r²SCAN": 3.53, "PBEsol": 3.6, "RPBE": 3.26, "optB86b-vdW": 3.47}, {"member": "Sb", "note": "In its lowest form the guest has taken a host atom's site, and pushed that atom out. Its own record lists a doubt.", "r²SCAN": 3.52, "PBEsol": 3.46, "RPBE": 3.32, "optB86b-vdW": 3.42}, {"member": "Ta", "note": "In its lowest form the guest has taken a host atom's site, and pushed that atom out. Its own record lists a doubt.", "r²SCAN": 3.68, "PBEsol": 3.74, "RPBE": 3.45, "optB86b-vdW": 3.61}, {"member": "W", "note": "In its lowest form the guest has taken a host atom's site, and pushed that atom out. Its own record lists a doubt.", "r²SCAN": 1.67, "PBEsol": 2.02, "RPBE": 1.54, "optB86b-vdW": 1.76}, {"member": "Re", "note": "In its lowest form the guest has taken a host atom's site, and pushed that atom out. Its own record lists a doubt.", "r²SCAN": 0.73, "PBEsol": 0.61, "RPBE": 0.81, "optB86b-vdW": 0.62}, {"member": "Os", "note": "In its lowest form the guest has taken a host atom's site, and pushed that atom out. Its own record lists a doubt.", "r²SCAN": 1.16, "PBEsol": 1.05, "RPBE": 1.2, "optB86b-vdW": 1.04}, {"member": "Ir", "note": "In its lowest form the guest has taken a host atom's site, and pushed that atom out. Its own record lists a doubt.", "r²SCAN": 1.73, "PBEsol": 1.72, "RPBE": 1.69, "optB86b-vdW": 1.63}, {"member": "Pt", "note": "In its lowest form the guest has taken a host atom's site, and pushed that atom out. Its own record lists a doubt.", "r²SCAN": 2.35, "PBEsol": 2.37, "RPBE": 2.27, "optB86b-vdW": 2.24}, {"member": "Au", "note": "In its lowest form the guest has taken a host atom's site, and pushed that atom out. Its own record lists a doubt.", "r²SCAN": 2.81, "PBEsol": 2.89, "RPBE": 2.72, "optB86b-vdW": 2.71}], "agreement": {"margin": 0.05, "PBEsol against r²SCAN": {"on_each_member's_sign": {"agree": 30, "disagree": 0}, "on_each_pair's_order": {"agree": 407, "disagree": 5, "too_close_to_tell": 23}, "mean_difference": 0.009, "mean_absolute_difference_as_percent_of_the_mean_size": 4.4, "mean_absolute_difference_in_changes_between_members_as_percent_of_their_mean_size": 8.2}, "RPBE against r²SCAN": {"on_each_member's_sign": {"agree": 30, "disagree": 0}, "on_each_pair's_order": {"agree": 411, "disagree": 2, "too_close_to_tell": 22}, "mean_difference": -0.0657, "mean_absolute_difference_as_percent_of_the_mean_size": 5.4, "mean_absolute_difference_in_changes_between_members_as_percent_of_their_mean_size": 7.9}, "optB86b-vdW against r²SCAN": {"on_each_member's_sign": {"agree": 30, "disagree": 0}, "on_each_pair's_order": {"agree": 413, "disagree": 1, "too_close_to_tell": 21}, "mean_difference": -0.066, "mean_absolute_difference_as_percent_of_the_mean_size": 4.6, "mean_absolute_difference_in_changes_between_members_as_percent_of_their_mean_size": 5.6}}}]}